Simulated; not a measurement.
{"material": "P-6m2 WC(10-11) on P6₃/mmc MoS₂(0001)", "family": "metals on semiconductors and insulators", "design": {"substrate": "MoS2", "film": "WC", "fit": 1}, "method": "One abrupt interface between two stoichiometric slabs in vacuum, at 0 K, with the film strained to the substrate. Indices are on the axes of each space group's standard setting. Each crystal was relaxed beforehand in r²SCAN+rVV10 in VASP. The learned potential PET-MAD ranked its faces and endings, and with D3 chose the arrangement, and but for magnetic metals and some other magnets set the film's thinning and inner displacements and each slab's far face, which DFT holds as they are. r²SCAN+rVV10 in our DFT code (PAW, 480 eV, dipole correction) relaxed up to 6 Å on each side of the interface, and the same atoms of each slab alone, for up to three pairs of endings. The values are those of the pair with the highest work of separation less the cost of its two cuts, which is the potential's less what the bare slabs gain in DFT. Band edges are those of the unstrained bulk crystals in HSE06, plus any spin–orbit shift from r²SCAN in VASP, lined up by the atoms' potentials in each slab's middle, and followed to the interface along any field there.", "check_against_measurements": {"summary": "The barriers were compared with published measurements on 249 pairs, whatever face was measured and with a pair's two barriers related by its measured gap, and were 0.45 eV off for electrons and 0.53 for holes (root mean square), with the largest misses on wide gaps. Their differences between two substrates under one metal beat predicting none, though for electrons only narrowly without the gaps of over 5 eV, but those between two metals on one substrate didn't: they were 0.44 eV off against 0.38, though 70% of those measured at 0.2 eV or more had the right sign. The works were compared with those of 62 pairs, mostly from liquid drops on ceramics or glass and then raised by 28% (the median by which the solid metals' calculated surface energies exceed their liquids' measured surface tensions), and were 0.76 J/m² too high on average, most of all on nitrides, SiC and diamond, and their differences were worse than predicting none (1.04 against 0.54 J/m²). The dipole is unchecked. Where two metals' barriers were calculated to differ by 0.65 eV or more, the measured difference was typically a third of that, so a ranking of metals is the calculation's, and may not hold in real contacts. The 25 electron barriers that were calculated at 0.6 eV or less, with 1.5 eV or more for holes, were 0.5 eV too low on average. About a fifth of the library was added after this comparison: most of its magnets, ordered alloys and semimetals, every crystal of over 24 atoms, and those with Pr, Nd or a noble gas. Eleven electron barriers with those metals, seven of them Cr's, were then 0.77 eV off, or 0.43 without Cr on BN, which was 2.2 eV too low. Three more were stopped unfinished.", "properties": {"electron barrier": {"bar": "missed, with an error in a change of substrate of 0.63 eV, against a bar of 0.40 and 1.31 for predicting no change", "least_change_taken_as_resolved": "0.65 eV"}, "hole barrier": {"bar": "missed, with an error in a change of substrate of 0.80 eV, against a bar of 0.40 and 1.71 for predicting no change", "least_change_taken_as_resolved": "0.8 eV"}}, "failed": {"a barrier's change between two metals on one substrate": "an error of 0.44 eV, against a bar of 0.40 and 0.38 for predicting no change", "work of separation": "an error in a change of 1.04 J/m², against a bar of 0.45 and 0.54 for predicting no change"}}, "known_limit": "Against measurements of liquid metals on crystals with a gap, this method's works of separation did worse than predicting no change. They are those of ideal, clean faces, and can be many times the measured ones, above all on diamond, SiC and nitrides.", "warnings": ["Nothing tests how far the two crystals would react in time, or whether this interface could be grown. Other faces, endings or oxygen contents can give very different values."], "substrate": {"formula": "MoS2", "space_group": "P6_3/mmc", "lattice_lengths_A": [3.175, 3.175, 12.402], "face": "(0001)", "cells_in_the_ending": 1, "outer_planes_before_relaxing": "S, Mo at 1.6 Å", "on_the_relaxed_bare_face": "each element's outermost atom lies at a depth of 0.0 Å for S and 1.6 Å for Mo", "hse06_gap_eV": 1.45, "r2scan_rvv10_gap_without_spin_orbit_coupling_eV": 1.01, "spin_orbit_coupling_included": true, "bare_ionisation_energy_eV": 5.73, "bare_electron_affinity_eV": 4.29}, "film": {"formula": "WC", "space_group": "P-6m2", "lattice_lengths_A": [2.905, 2.905, 2.833], "face": "(10-11)", "cells_in_the_ending": 1, "outer_planes_before_relaxing": "W, C at 0.3 Å, W at 1.9 Å, C at 2.2 Å", "on_the_relaxed_bare_face": "each element's outermost atom lies at a depth of 0.0 Å for W and 0.2 Å for C", "note": "The lattice lengths are the unstrained crystal's, and the bare levels the strained film's.", "bare_work_function_eV": 4.22}, "fit": "4 cells of WC(10-11) on 5 of MoS₂(0001), with [01-1-1] along [1-100], in 43.6 Å² and 116 atoms; the film is strained by +4.2% and −4.8% in the plane and +0.1% along its normal", "values": {"electron_barrier_eV": 0.56, "hole_barrier_eV": 0.89, "work_of_separation_J_per_m2": 1.56, "shortest_distance_across_A": 2.42, "interface_dipole_eV": -0.62}, "standard_errors": {}, "definitions": {"electron_barrier_eV": "The substrate's conduction edge less the Fermi level.", "hole_barrier_eV": "The Fermi level less the substrate's valence edge.", "work_of_separation_J_per_m2": "The energy to part the interface into two relaxed slabs, with the film still strained.", "shortest_distance_across_A": "The shortest distance between an atom of the substrate and one of the film.", "interface_dipole_eV": "How far joining raises the film's levels against the substrate's, from where a common vacuum level puts them."}, "search": ["the learned potential PET-MAD, with D3's dispersion, relaxed 32 placings, and has a work of separation of 1.83 J/m² for this one", "MoS₂ ends, before relaxing and in one cell of its face, in S, Mo at 1.6 Å", "WC ends, before relaxing and in one cell of its face, in W, C at 0.3 Å, W at 1.9 Å, C at 2.2 Å"], "other_endings": [], "bonding": "shortest distance across 2.42 Å (W–S, the film's atom first); contacts within 1.17 times their covalent radii and 0.7 Å of both atoms' shortest: W–S 11.5 per nm² at 2.42–2.92 Å", "structure": {"cell_A": [[0.0, 5.499, 0.0], [-7.937, -2.749, 0.0], [0.0, 0.0, 50.4]], "symbols": "S Mo S S Mo S S Mo S S Mo S S Mo S S Mo S S Mo S S Mo S S Mo S S Mo S S Mo S S Mo S S Mo S S Mo S S Mo S S Mo S S Mo S S Mo S S Mo S S Mo S C W C W C W C W C W C W C W C W C W C W C W C W C W C W C W C W C W C W C W C W C W C W C W C W C W C W C W C W", "substrate_atoms": 60, "positions_from_the_learned_potential_A": [[-4.76, 0.92, 7.43], [-6.35, 1.83, 8.98], [-4.76, 0.92, 10.54], [-6.35, 1.83, 13.59], [-4.76, 0.92, 15.14], [-6.35, 1.83, 16.7], [-4.76, 0.92, 19.79], [-6.35, 1.83, 21.34], [-4.76, 0.92, 22.9], [-6.35, 1.85, 25.9], [-4.74, 0.97, 27.42], [-6.33, 1.85, 29.04], [-1.59, 0.92, 7.43], [-3.18, 1.83, 8.98], [-1.59, 0.92, 10.54], [-3.17, 1.83, 13.59], [-1.59, 0.92, 15.14], [-3.17, 1.83, 16.7], [-1.59, 0.92, 19.79], [-3.17, 1.83, 21.34], [-1.59, 0.92, 22.9], [-3.15, 1.84, 25.84], [-1.59, 0.88, 27.43], [-3.12, 1.89, 28.96], [-3.18, 3.67, 7.43], [-4.76, -0.92, 8.98], [-3.18, 3.67, 10.54], [-4.76, -0.92, 13.59], [-3.17, 3.67, 15.14], [-4.76, -0.92, 16.7], [-3.17, 3.67, 19.79], [-4.76, -0.92, 21.34], [-3.17, 3.67, 22.9], [-4.76, -0.88, 25.87], [-3.16, 3.68, 27.39], [-4.71, -0.82, 29.03], [-6.35, -1.83, 7.43], [-0.0, 1.83, 8.98], [-6.35, -1.83, 10.54], [-0.0, 1.83, 13.59], [-6.35, -1.83, 15.14], [-0.0, 1.83, 16.7], [-6.35, -1.83, 19.79], [-0.0, 1.83, 21.34], [-6.35, -1.83, 22.9], [-7.92, -0.94, 25.89], [-6.33, -1.81, 27.46], [-0.02, 1.74, 29.05], [-0.0, 3.67, 7.43], [-1.59, 4.58, 8.98], [-0.0, 3.67, 10.54], [-1.59, 4.58, 13.59], [-0.0, 3.67, 15.14], [-1.59, 4.58, 16.7], [-0.0, 3.67, 19.79], [-1.59, 4.58, 21.34], [-0.0, 3.67, 22.9], [-1.56, 4.56, 25.85], [-7.93, 0.88, 27.45], [-1.59, 4.49, 28.97], [-2.05, 1.81, 42.97], [-4.27, 1.84, 42.69], [-3.68, 0.49, 41.13], [-1.99, 1.84, 40.84], [-3.38, 2.56, 39.24], [-3.65, 0.49, 38.93], [-5.03, 1.2, 37.36], [-3.33, 2.57, 37.04], [-2.73, 1.22, 35.47], [-4.99, 1.2, 35.16], [-2.41, 3.3, 33.53], [-2.7, 1.21, 33.23], [-4.08, 1.92, 31.73], [-6.34, 1.91, 31.42], [-0.07, 5.25, 42.97], [-2.28, -0.23, 42.69], [-1.7, 3.92, 41.13], [-0.0, 5.28, 40.84], [-1.39, 0.5, 39.24], [-1.66, 3.93, 38.93], [-3.05, -0.86, 37.36], [-1.35, 0.5, 37.04], [-0.75, 4.65, 35.47], [-3.01, -0.86, 35.15], [-0.42, 1.24, 33.59], [-0.71, 4.67, 33.24], [-2.07, -0.11, 31.71], [-4.38, -0.18, 31.39], [-4.04, 3.88, 42.97], [-6.25, -1.6, 42.69], [-5.66, 2.55, 41.13], [-3.97, 3.91, 40.84], [-5.36, -0.87, 39.24], [-5.63, 2.55, 38.93], [-7.02, -2.23, 37.36], [-5.31, -0.87, 37.04], [-4.71, 3.28, 35.47], [-6.98, -2.23, 35.16], [-4.39, -0.14, 33.58], [-4.69, 3.27, 33.25], [-6.05, -1.5, 31.71], [-0.35, 1.27, 31.41], [-6.02, 0.44, 42.97], [-0.3, 3.21, 42.69], [-7.65, -0.89, 41.13], [-5.96, 0.47, 40.84], [-7.35, 1.19, 39.24], [-7.62, -0.89, 38.93], [-1.07, 2.58, 37.36], [-7.3, 1.19, 37.04], [-6.7, -0.16, 35.47], [-1.03, 2.58, 35.15], [-6.38, 1.92, 33.6], [-6.67, -0.15, 33.26], [-0.09, 3.34, 31.7], [-2.38, 3.3, 31.38]], "relaxed_positions_A": [[-4.76, 0.92, 7.43], [-6.35, 1.83, 8.98], [-4.76, 0.92, 10.54], [-6.35, 1.83, 13.59], [-4.76, 0.92, 15.14], [-6.35, 1.83, 16.7], [-4.76, 0.92, 19.79], [-6.35, 1.83, 21.34], [-4.76, 0.92, 22.9], [-6.27, 1.82, 25.98], [-4.66, 0.93, 27.5], [-6.28, 1.81, 29.09], [-1.59, 0.92, 7.43], [-3.18, 1.83, 8.98], [-1.59, 0.92, 10.54], [-3.17, 1.83, 13.59], [-1.59, 0.92, 15.14], [-3.17, 1.83, 16.7], [-1.59, 0.92, 19.79], [-3.17, 1.83, 21.34], [-1.59, 0.92, 22.9], [-3.09, 1.8, 25.92], [-1.52, 0.86, 27.49], [-3.03, 1.85, 29.06], [-3.18, 3.67, 7.43], [-4.76, -0.92, 8.98], [-3.18, 3.67, 10.54], [-4.76, -0.92, 13.59], [-3.17, 3.67, 15.14], [-4.76, -0.92, 16.7], [-3.17, 3.67, 19.79], [-4.76, -0.92, 21.34], [-3.17, 3.67, 22.9], [-4.7, -0.91, 25.95], [-3.1, 3.64, 27.46], [-4.65, -0.89, 29.09], [-6.35, -1.83, 7.43], [-0.0, 1.83, 8.98], [-6.35, -1.83, 10.54], [0.0, 1.83, 13.59], [-6.35, -1.83, 15.14], [0.0, 1.83, 16.7], [-6.35, -1.83, 19.79], [0.0, 1.83, 21.34], [-6.35, -1.83, 22.9], [-7.86, -0.97, 25.95], [-6.28, -1.84, 27.52], [0.04, 1.74, 29.09], [-0.0, 3.67, 7.43], [-1.59, 4.58, 8.98], [-0.0, 3.67, 10.54], [-1.59, 4.58, 13.59], [0.0, 3.67, 15.14], [-1.59, 4.58, 16.7], [0.0, 3.67, 19.79], [-1.59, 4.58, 21.34], [0.0, 3.67, 22.9], [-1.49, 4.53, 25.93], [-7.87, 0.85, 27.51], [-1.52, 4.47, 29.05], [-2.17, 1.83, 43.05], [-4.38, 1.85, 42.76], [-3.79, 0.5, 41.2], [-2.1, 1.86, 40.91], [-3.49, 2.58, 39.31], [-3.76, 0.5, 39.01], [-5.15, 1.22, 37.43], [-3.44, 2.58, 37.12], [-2.82, 1.24, 35.53], [-5.09, 1.23, 35.23], [-2.47, 3.34, 33.61], [-2.77, 1.25, 33.32], [-4.17, 1.96, 31.8], [-6.39, 1.95, 31.51], [-0.18, 5.26, 43.05], [-2.39, -0.21, 42.76], [-1.81, 3.94, 41.2], [-0.12, 5.3, 40.91], [-1.51, 0.52, 39.31], [-1.78, 3.94, 39.01], [-3.16, -0.85, 37.43], [-1.46, 0.52, 37.12], [-0.84, 4.68, 35.53], [-3.1, -0.84, 35.22], [-0.49, 1.28, 33.65], [-0.78, 4.69, 33.32], [-2.15, -0.06, 31.79], [-4.42, -0.14, 31.5], [-4.15, 3.89, 43.05], [-6.36, -1.59, 42.76], [-5.78, 2.56, 41.2], [-4.09, 3.92, 40.91], [-5.48, -0.86, 39.31], [-5.75, 2.56, 39.01], [-7.13, -2.22, 37.43], [-5.43, -0.86, 37.12], [-4.81, 3.3, 35.54], [-7.07, -2.21, 35.23], [-4.46, -0.1, 33.64], [-4.76, 3.3, 33.33], [-6.13, -1.46, 31.8], [-0.4, 1.31, 31.49], [-6.13, 0.45, 43.05], [-0.41, 3.22, 42.76], [-7.76, -0.87, 41.2], [-6.07, 0.48, 40.91], [-7.46, 1.2, 39.31], [-7.73, -0.87, 39.01], [-1.18, 2.59, 37.43], [-7.41, 1.21, 37.12], [-6.79, -0.13, 35.54], [-1.12, 2.6, 35.23], [-6.45, 1.96, 33.66], [-6.73, -0.13, 33.34], [-0.15, 3.38, 31.79], [-2.4, 3.36, 31.48]], "largest_force_eV_per_A": 0.051}, "run_times": ["structure search with the learned potential PET-MAD and D3 (116 atoms): 107 s on 16 vCPUs (Intel Xeon).", "r²SCAN+rVV10 potentials and edges of a bulk crystal in our DFT code (6 atoms): 5 s on 16 vCPUs (Intel Xeon).", "HSE06 band edges of a bulk crystal in our DFT code (6 atoms): 6 s on 16 vCPUs (AMD EPYC).", "r²SCAN+rVV10 relaxation of a slab in our DFT code, 3 runs (56 to 116 atoms): 28 to 400 s each on 16 vCPUs (AMD EPYC, Intel Xeon).", "r²SCAN+rVV10 single point of a slab in our DFT code, 3 runs (56 to 116 atoms): 37 to 277 s each on 16 vCPUs (AMD EPYC)."]}